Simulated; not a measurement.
{"formula": "BeSnN2", "space_group": "Pna2_1", "property": "lattice thermal conductivity", "of": {"temperature_K": 300}, "method": {"name": "the phonons' Boltzmann equation with three-phonon, four-phonon and isotope scattering, and wave-like tunnelling between branches, on forces from r²SCAN", "program": "The DFT code, phono3py 4.13 and FourPhonon 1.3, with our own scripts for the force constants", "known_error": "In our test of r²SCAN near 300 K on 44 crystals that are bonded in three dimensions, it lay typically 13% above single crystals' measured values and 50% above polycrystals', and one in ten was off by a factor of 2."}, "notes": ["The crystal is taken as perfectly ordered, and any mixing of its elements on one kind of site, as in a solid solution, would usually lower the conductivity, and greatly if their masses differ widely.", "The conductivity is a mean over directions, for the perfect lattice as it is at 0 K, whether or not that survives to this temperature.", "The force constants were fitted to the forces in 86 randomly displaced supercells, with Born charges found by perturbation theory with r²SCAN.", "The strongest bonds set the cubic forces' share, which says little of a loosely held atom.", "The carriers' medians are weighted by the heat that each mode carries, and that of the free path needn't be the product of the other two. These medians follow whichever modes still carry the heat, so more scattering can raise them.", "Branches are counted from the lowest at each wavevector.", "The phonons' mesh has 441 wavevectors, and a listed mode's share of the heat is that of all its equivalent wavevectors together. The modes nearest Γ also stand for the longer waves that the mesh misses, so their shares, and those of the lowest frequencies, depend on the mesh.", "Tunnelling between branches is in the conductivity, and is left out of the shares of the heat and of the medians.", "The grains' walls are taken to scatter every phonon. The values by axis within one grain have the bulk crystal's tunnelling.", "Wavevectors q are in the reciprocal axes of the conventional cell.", "The values leave out spin–orbit coupling.", "The remaining notes are on the crystal's structure and ground state.", "The gap in r²SCAN is typically 20 to 30% too narrow, by our tests."], "values": {"conductivity_W_per_m_K": 20, "conductivity_by_axis_W_per_m_K": {"a": 17, "b": 22, "c": 22}, "isotopically_pure_conductivity_W_per_m_K": 22, "conductivity_in_100_nm_grains_W_per_m_K": 8.9, "conductivity_by_axis_within_one_100_nm_grain_W_per_m_K": {"a": 8.0, "b": 9.2, "c": 9.4}, "frequency_below_which_heat_is_carried_in_100_nm_grains_cm-1": {"50%": 103, "90%": 207}, "percent_of_heat_by_the_lowest_three_branches_in_100_nm_grains": 56, "lattice_thermal_diffusivity_mm2_per_s": 8.2, "isochoric_heat_capacity_MJ_per_m3_K": 2.46, "heat_carriers": {"median_free_path_nm": 140, "median_speed_km_per_s": 3.6, "median_lifetime_ps": 33, "percent_of_heat_capacity_that_carries_half_the_heat": 0.61}, "frequency_below_which_heat_is_carried_cm-1": {"50%": 73, "90%": 164}, "percent_of_heat_by_frequency_cm-1": {"0 to 50": 27, "50 to 75": 26, "75 to 100": 19, "100 to 125": 10, "125 to 150": 5, "150 to 175": 5, "175 to 200": 3, "200 to 225": 1, "over 225": 4}, "percent_of_heat_by_branch": {"1": 28, "2": 26, "3": 22, "4": 3, "5": 5, "6": 1, "7 to 48": 13}, "modes_that_carry_the_most_heat": [{"branch": 2, "at": "q = (0, 0, 1/9)", "equivalent_wavevectors": 2, "frequency_cm-1": 29, "speed_km_per_s": 3.9, "lifetime_ps": 270, "percent_of_heat": 3.8}, {"branch": 3, "at": "q = (0, 1/7, 1/9)", "equivalent_wavevectors": 4, "frequency_cm-1": 73, "speed_km_per_s": 6.4, "lifetime_ps": 55, "percent_of_heat": 3.6}, {"branch": 3, "at": "q = (0, 1/7, 0)", "equivalent_wavevectors": 2, "frequency_cm-1": 54, "speed_km_per_s": 6.8, "lifetime_ps": 82, "percent_of_heat": 3.6}, {"branch": 1, "at": "q = (0, 0, 1/9)", "equivalent_wavevectors": 2, "frequency_cm-1": 27, "speed_km_per_s": 3.7, "lifetime_ps": 260, "percent_of_heat": 3.1}, {"branch": 1, "at": "q = (0, 1/7, 0)", "equivalent_wavevectors": 2, "frequency_cm-1": 31, "speed_km_per_s": 4.0, "lifetime_ps": 200, "percent_of_heat": 3.1}, {"branch": 3, "at": "q = (1/7, 1/7, 1/9)", "equivalent_wavevectors": 8, "frequency_cm-1": 92, "speed_km_per_s": 5.7, "lifetime_ps": 28, "percent_of_heat": 2.7}, {"branch": 2, "at": "q = (0, 1/7, 0)", "equivalent_wavevectors": 2, "frequency_cm-1": 32, "speed_km_per_s": 4.1, "lifetime_ps": 170, "percent_of_heat": 2.6}, {"branch": 3, "at": "q = (1/7, 0, 1/9)", "equivalent_wavevectors": 4, "frequency_cm-1": 77, "speed_km_per_s": 6.3, "lifetime_ps": 33, "percent_of_heat": 2.3}], "heat_capacity_weighted_anharmonic_linewidth_percent_of_frequency": 0.56, "cubic_forces_at_classical_thermal_displacements_percent_of_harmonic": 13, "four_phonon_percent_of_heat_carrying_phonons_scattering": 1, "tunnelling_percent_of_conductivity": 1}, "structure": {"cell": {"a": 5.502, "b": 6.236, "c": 5.101}, "sites": [["Be", "4a", 0.0747, 0.1244, 0], ["Sn", "4a", 0.1036, 0.6223, 0.0032], ["N", "4a", 0.0527, 0.1014, 0.6532], ["N", "4a", 0.1032, 0.6472, 0.5959]], "relaxed_in": "r²SCAN", "starting_structure": "a guess, made by putting other elements into another crystal's structure, and relaxing or resizing it with learned potentials"}, "ground_state": {"method": "r²SCAN", "program": "dft", "energy_above_hull_meV_per_atom": 57, "magnetic_order": "none"}, "notes_on_the_results": {"notes": ["The conductivity would be 2% higher without four-phonon scattering, and 1% lower in the relaxation-time approximation.", "Our own correction for the longest sound waves, which phono3py's mesh samples poorly, gives 18% of the conductivity.", "By the fitted force constants, the lowest optical mode at Γ is 118 cm⁻¹, moving the atoms mostly along a, with 92% of its kinetic energy on Sn; and the lowest mode of the waves that double the cell, at q = (1/2, 0, 0), is 88 cm⁻¹, moving the atoms mostly along b, with 86% of its kinetic energy on Sn and 11% on N.", "A separate calculation of its harmonic spectrum, by frozen waves, found no imaginary mode at its own wavevectors."]}, "run_times": {"this_property": ["Drawing of randomly displaced supercells: 2 s on 4 vCPUs (Intel Xeon).", "r²SCAN single point, 90 runs: from 7 s (48 atoms, 12 k-points) to 26 s (80 atoms, 18 k-points) on 16 vCPUs (AMD EPYC), summing to 21 min.", "r²SCAN DFPT permittivity and Born charges with their ground state (16 atoms, 96 k-points, further k-points of its own for the field's response): 27 s on 16 vCPUs (AMD EPYC).", "phono3py and FourPhonon, phonon Boltzmann transport with three-phonon scattering and randomly sampled four-phonon processes, after a fit of force constants to given forces (16 atoms, 441 three-phonon q-points): 3.7 min on 16 vCPUs (AMD EPYC).", "Together these used 6.6 vCPU-hours."]}}